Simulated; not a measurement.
{"material": "amorphous Ge₂₁Se₆₀S₁₉", "family": "chalcogenide glasses", "design": {"Ge": 21, "As": 0, "Sb": 0, "Si": 0, "Ga": 0, "chalcogens": {"Se": 76, "S": 24}}, "nominal_atomic_percent": {"Ge": 21, "Se": 60.04, "S": 18.96}, "method": "One small cell of this glass, which a learned potential quenched from the melt. r²SCAN-D3 in the DFT code relaxed the atoms without spin, in a cell whose volume the potential had set, and HSE06 was run on the result. A gap lies between a cell's highest filled and lowest empty levels at Γ. The gap without tail states leaves about four orbitals per hundred atoms out of each band. The formation energy is from the elements' crystals, with no correction. The quench is many orders of magnitude faster than any real melt's, and the glass has no hydrogen or pores, so a deposited film may be denser or lighter. This composition may crystallise or unmix when it is really melted. In tests r²SCAN-D3 lowered the potential's resting cells by 20 to 75 meV/atom, so the potential's structures are approximate.", "check_against_measurements": "None of these values has been checked against measurements.", "atoms_in_the_cell": {"Ge": 16, "S": 15, "Se": 47}, "shows_crystalline_order": false, "formation_energy_ev_per_atom": -0.098, "r2scan_gap_ev": 1.529, "r2scan_gap_without_tail_states_ev": 1.862, "hse06_gap_ev": 2.188, "hse06_gap_without_tail_states_ev": 2.529, "relaxation": {"converged": true, "steps": 42, "energy_change_ev": -2.817, "largest_force_left_ev_per_angstrom": 0.024}, "structure_from_the_learned_potential": {"cubic_cell_side_angstrom": 13.58, "positions_angstrom": {"Ge": [[5.766, 8.39, 9.304], [4.497, 7.32, 4.019], [10.182, 12.595, 7.469], [1.091, 8.125, 3.229], [9.771, 12.863, 0.398], [7.957, 1.06, 7.684], [11.484, 7.717, 4.409], [5.239, 4.741, 5.297], [11.865, 1.821, 3.022], [4.597, 10.954, 11.309], [6.573, 11.545, 1.002], [8.87, 6.69, 9.106], [12.018, 10.35, 8.039], [9.955, 3.74, 0.942], [3.756, 10.599, 8.002], [1.542, 4.828, 9.301]], "S": [[5.875, 6.837, 5.725], [9.821, 2.703, 2.908], [1.127, 2.513, 4.531], [5.878, 0.763, 6.882], [12.715, 2.638, 4.956], [11.639, 13.193, 3.441], [6.948, 9.581, 7.78], [13.189, 2.248, 1.261], [3.876, 5.206, 3.564], [11.987, 5.883, 3.222], [4.63, 12.112, 9.399], [2.511, 10.131, 11.614], [6.046, 9.26, 11.349], [1.868, 13.365, 2.074], [12.159, 12.538, 8.514]], "Se": [[11.6, 7.079, 6.73], [12.22, 3.906, 0.194], [1.735, 0.64, 5.538], [2.774, 6.329, 12.355], [1.498, 1.714, 11.129], [9.318, 11.042, 12.507], [10.204, 1.006, 12.382], [2.76, 8.693, 4.817], [9.265, 8.307, 3.813], [8.637, 6.071, 3.376], [0.578, 5.791, 3.454], [1.726, 11.386, 7.072], [9.729, 0.895, 6.09], [2.14, 5.055, 7.017], [8.576, 2.579, 12.966], [8.025, 9.744, 0.407], [0.465, 9.387, 7.31], [3.477, 8.39, 8.782], [0.311, 6.801, 9.729], [7.996, 13.235, 1.924], [12.821, 9.523, 3.719], [4.104, 3.769, 7.148], [3.051, 13.102, 3.889], [6.045, 1.324, 4.764], [5.445, 10.31, 6.323], [9.029, 5.943, 1.063], [11.519, 9.092, 10.015], [10.278, 5.34, 10.516], [1.496, 11.817, 12.561], [3.483, 4.829, 10.697], [5.227, 10.654, 2.754], [0.078, 2.992, 9.722], [1.798, 8.542, 1.032], [7.929, 3.105, 8.909], [10.289, 10.495, 6.401], [7.131, 3.447, 4.701], [9.356, 6.297, 6.818], [6.581, 6.167, 9.43], [11.857, 12.311, 1.44], [5.22, 12.596, 12.923], [0.446, 6.514, 12.05], [10.242, 3.362, 9.257], [8.456, 12.804, 9.078], [5.67, 8.386, 2.245], [9.199, 8.971, 9.768], [1.763, 11.045, 1.49], [0.959, 13.152, 10.47]]}}, "structure_relaxed_by_dft": {"cubic_cell_side_angstrom": 13.58, "positions_angstrom": {"Ge": [[5.828, 8.392, 9.152], [4.3, 7.236, 3.91], [9.982, 12.453, 7.574], [0.959, 8.534, 3.207], [9.793, 12.91, 0.42], [7.648, 0.814, 7.811], [11.289, 7.812, 4.256], [4.917, 4.709, 5.321], [11.804, 2.013, 3.043], [4.904, 10.979, 11.26], [6.913, 11.17, 0.914], [8.968, 6.614, 9.026], [12.053, 10.362, 8.139], [9.695, 3.77, 0.867], [3.834, 10.758, 7.975], [1.808, 4.518, 9.838]], "S": [[5.587, 6.804, 5.701], [9.683, 2.645, 2.78], [0.772, 3.004, 5.19], [5.549, 0.735, 6.958], [12.321, 2.836, 5.089], [11.727, 13.385, 3.46], [6.967, 9.665, 7.688], [13.022, 2.428, 1.228], [3.628, 5.143, 3.508], [11.858, 6.477, 2.56], [4.738, 12.229, 9.402], [2.812, 10.407, 11.79], [6.239, 9.196, 11.207], [1.37, 13.437, 1.864], [12.04, 12.576, 8.449]], "Se": [[11.547, 6.716, 6.383], [11.972, 4.085, 0.185], [1.687, 0.993, 5.326], [4.044, 5.895, 12.031], [1.594, 0.938, 9.158], [9.586, 11.098, 12.454], [10.112, 1.083, 12.392], [2.721, 8.73, 4.789], [9.021, 8.315, 3.75], [8.37, 6.102, 3.413], [0.396, 6.201, 3.106], [1.774, 11.459, 7.007], [9.298, 0.601, 6.115], [2.594, 5.533, 7.834], [8.392, 2.56, 12.864], [8.585, 9.597, 0.353], [0.595, 9.486, 7.582], [3.508, 8.585, 8.862], [0.737, 6.416, 10.836], [7.988, 13.024, 1.961], [12.702, 9.709, 4.125], [3.876, 3.646, 7.159], [2.716, 0.9, 3.2], [5.906, 1.248, 4.844], [5.439, 10.349, 6.254], [8.375, 5.739, 1.078], [11.73, 8.873, 9.963], [10.091, 5.008, 10.414], [2.108, 12.403, 12.435], [3.607, 3.735, 11.194], [5.536, 10.226, 2.623], [0.211, 2.811, 9.49], [1.639, 9.566, 1.164], [7.598, 2.898, 8.902], [10.233, 10.294, 6.618], [6.828, 3.396, 4.805], [9.278, 6.163, 6.727], [6.616, 6.164, 9.247], [11.812, 12.338, 1.523], [5.863, 12.48, 12.808], [1.918, 6.287, 12.886], [9.981, 3.138, 9.064], [8.368, 12.694, 9.277], [5.316, 7.978, 1.881], [9.388, 8.709, 10.102], [2.624, 11.478, 2.039], [0.651, 13.006, 10.71]]}}, "run_times": ["a learned potential's quench at 0.5 K/ps in LAMMPS, 4 melts to a run, 4 runs (400 to 401 atoms): 4,556 to 4,657 s each on 4 vCPUs (AMD EPYC, Intel Xeon).", "a learned potential's quench of 6 small cells in LAMMPS (80 atoms): 283 s on 4 vCPUs (Intel Xeon).", "r²SCAN-D3 relaxation, 6 runs (78 to 80 atoms): 217 to 515 s each on 16 vCPUs (AMD EPYC, Intel Xeon).", "r²SCAN-D3 single point, 6 runs (78 to 80 atoms): 9 to 36 s each on 16 vCPUs (AMD EPYC, Intel Xeon).", "HSE06 single point, 6 runs (78 to 80 atoms): 28 to 117 s each on 16 vCPUs (AMD EPYC, Intel Xeon)."]}